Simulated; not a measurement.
{"series": "Pairs of Al on a site of Y with a defect between the sites in bixbyite Y2O3, at the charge +2", "what_changes": "the partner", "about": "These values are gathered from the members' own records, and the series may have further members that aren't given here. A pair of members is compared in the methods that have both. The methods disagree on it if two put it in opposite orders, each by more than any stated margin, and it's otherwise too close to tell if one is within that margin. Signs are counted likewise. A percentage is null where the mean size is within the margin. Agreement between methods doesn't show that they're right.", "quantities": [{"quantity": "the relaxation volume with the Fermi level tied to the conduction band's edge, in Å³", "methods_and_checks": ["Plane-wave PAW DFT, from supercells' stresses, with each method on its own lattice. Against measurements, and as a share of their mean size, HSE06 missed the volumes of 12 dopants in Si, Ge, GaAs and diamond by 20% on average, the pressure shifts of 16 levels in Si, Ge, GaAs and InP by 19%, and the traceless dipoles of 6 defects in Si and diamond by 26%, with every clear sign right. Most of those levels' shifts are largely the band's own. No other host was checked, and so no oxide or nitride."], "members": [{"member": "an interstitial H", "HSE06": 4.7, "DD-r²SCAN": 4.2, "r²SCAN": 3.2}, {"member": "an interstitial O", "HSE06": 6.1, "DD-r²SCAN": 5.2, "r²SCAN": 5.0}], "agreement": {"margin": 0.7, "all methods": {"on_each_member's_sign": {"agree": 2, "disagree": 0}, "on_each_pair's_order": {"agree": 1, "disagree": 0}}, "DD-r²SCAN against HSE06": {"on_each_member's_sign": {"agree": 2, "disagree": 0}, "on_each_pair's_order": {"agree": 1, "disagree": 0}, "mean_difference": -0.7, "mean_absolute_difference_as_percent_of_the_mean_size": 13.0, "mean_absolute_difference_in_changes_between_members_as_percent_of_their_mean_size": 28.6}, "r²SCAN against HSE06": {"on_each_member's_sign": {"agree": 2, "disagree": 0}, "on_each_pair's_order": {"agree": 1, "disagree": 0}, "mean_difference": -1.3, "mean_absolute_difference_as_percent_of_the_mean_size": 24.1, "mean_absolute_difference_in_changes_between_members_as_percent_of_their_mean_size": 28.6}}}]}